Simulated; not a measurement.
{"formula": "K3CmAs2S8", "space_group": "C2/c", "property": "magnetic ground state among collinear orders", "method": {"name": "r²SCAN+rVV10", "program": "dft", "known_error": "On compounds of Ce, Yb and the actinides in our tests, it told rightly whether a magnet has a net moment or is an antiferromagnet in 29 of 41, and gave moments to 30 of 43 that have no magnetic order."}, "notes": ["The moments are spins alone, and a site's is that within a sphere whose radius is about 0.4 of its atom's shortest bond.", "The values with spin–orbit coupling rest on a further run, with no atom moved and the spins started along c. All the others leave it out.", "Nearly all the compounds of Cm from which the hull is built are copies of like elements' compounds, so a missing competing phase is likelier than usual.", "The gap in r²SCAN+rVV10 is typically 20 to 30% too narrow, by our tests."], "caution": "Some of these results are doubtful; see the notes after them.", "structure": {"cell": {"a": 10.369, "b": 18.595, "c": 8.745, "beta": 116.39}, "sites": [["K", "4a", 0, 0, 0], ["K", "4e", 0, 0.2361, 0.25], ["K", "4e", 0, 0.4955, 0.25], ["Cm", "4e", 0, 0.7435, 0.25], ["As", "8f", 0.2192, 0.3786, 0.1047], ["S", "8f", 0.0115, 0.3576, 0.5162], ["S", "8f", 0.1835, 0.1755, 0.6489], ["S", "8f", 0.2003, 0.1713, 0.062], ["S", "8f", 0.2455, 0.0083, 0.872]], "relaxed_in": "r²SCAN+rVV10", "starting_structure": "a guess, made by putting other elements into another crystal's structure, with its cell estimated from like compounds, by learned potentials and a fit to DFT's volumes"}, "values": {"magnetic_order": "ferromagnetic", "kind_of_order_is_decided_in_this_method": false, "net_moment_μB_per_formula_unit": 7.0, "magnetisation_T": 0.22, "site_moments_μB": {"Cm": 6.73}, "with_spin_orbit": {"sizes_of_spin_moments_μB": {"Cm": 6.56}, "net_spin_moment_μB_per_formula_unit": 6.84}, "without_it_on_the_same_k_points": {"sizes_of_spin_moments_μB": {"Cm": 6.73}, "net_spin_moment_μB_per_formula_unit": 7.0}, "list_of_orders": [{"order": "spins opposed in none of the Cm–Cm pairs at 5.09 Å, all at 8.14 Å and half at 10.06 Å", "energy_meV_per_magnetic_atom": 0.0}, {"order": "spins opposed in none of the Cm–Cm pairs at 5.09 Å, none at 8.14 Å and all at 10.06 Å", "energy_meV_per_magnetic_atom": 0.0}, {"order": "parallel spins", "energy_meV_per_magnetic_atom": 0}, {"order": "spins opposed in half of the Cm–Cm pairs at 5.09 Å, half at 8.14 Å and half at 10.06 Å", "energy_meV_per_magnetic_atom": 0.3}, {"order": "spins opposed in all of the Cm–Cm pairs at 5.09 Å, all at 8.14 Å and none at 10.06 Å", "energy_meV_per_magnetic_atom": 0.8}]}, "ground_state": {"method": "r²SCAN+rVV10", "program": "dft", "energy_above_hull_meV_per_atom": 0}, "notes_on_the_results": {"notes": ["By their coarse meshes of k-points, the list's energies can be several meV off.", "The lowest orders that were compared lie within 1 meV per magnetic atom of each other, so in this method the crystal would order only below about 10 K, if at all, unless other pairs of spins couple more strongly.", "The magnetic order is undecided, since the lowest states are too close to rank with confidence. One of them has opposed spins and no net moment, and the values are for another.", "This is the lowest state found from nine collinear starts. The list's distances and energies, per Cm, are from rougher runs with fewer k-points, on the structure relaxed from parallel spins. With the full k-points, and relaxed only where that promised a gain, the best other state lies within 0.1 meV per Cm of it. The list leaves out further states, from +0.4 up."]}}